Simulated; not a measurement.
{"series": "Al clusters on bare Ge(100), with buckled dimers (p(2×2))", "what_changes": "the number of atoms", "about": "These values are gathered from the members' own records, and the series may have further members that aren't given here. A pair of members is compared in the methods that have both. The methods disagree on it if two put it in opposite orders, each by more than any stated margin, and it's otherwise too close to tell if one is within that margin. Signs are counted likewise. A percentage is null where the mean size is within the margin. Agreement between methods doesn't show that they're right.", "quantities": [{"quantity": "binding of the last atom, against a lone adatom, in eV", "methods_and_checks": ["Slab DFT in our DFT code, on the lowest flat and heaped clusters that a search with learned potentials and DFT found. Each semilocal method relaxed those, and any hybrid's or VASP's values are single points. A positive binding is a gain. One that breaks or much stretches a bond of the slab counts as reacted, and is used only where no other was found, or where most clusters react. A cluster is heaped if an atom sits on top of others, or stands over 1.2 Å above one and clearly further from the slab, so an upright one counts. Any other is called flat, and can be tilted, puckered or even three-dimensional. Either may be a saddle. This method missed our own marks against measurements. In r²SCAN+rVV10, dimers' binding on metals had a median error of 47% (0.09 eV; always guessing the measured median gives 34%), too strong in 6 of 14, with the right sign in 10 of 11 changes over 0.1 eV. Lone atoms' binding, nearly all on metals, had a median error of 26% (0.53 eV; always guessing the measured median gives 15%), too strong in 21 of 26, with the right sign in 48 of 62 changes over 0.1 eV. Whether the flat cluster of six is the lower gave the observed wetting in 50 of 59 pairs, and wrongly said 'wets' in 9 and 'does not wet' in 0, while guessing that metals alone are wetted gets 50. No nitride, silica or passivated face was among these. The search can miss a form's lowest cluster, and the slab, its mesh or a sheet's cell can be too small. A search of twice the effort from another seed, on 25 random pairs whose surface mostly stays intact, ended over 0.1 eV lower for 8 of 129 structures and as much higher for 1 (by at most 1.2 eV, or 11% of that one's binding against free atoms). It found 6 forms that the first hadn't, and missed 3. With a denser mesh (and a metal one layer thicker) or a wider sheet, the binding per atom of 12 clusters of four against free atoms moved by at most 0.09 eV (2%). Heaped less flat moved by at most 0.11 eV (10% of its mean size), but for one case whose new search missed the lowest heap, by 2.0 eV."], "members": [{"member": "2 atoms", "note": "Its own record lists doubts.", "r²SCAN+rVV10": 1.27, "PBEsol": 1.19, "rev-vdW-DF2": 1.26, "HSE06+D3(BJ)": 1.37}, {"member": "3 atoms", "note": "Its own record lists doubts.", "r²SCAN+rVV10": 0.48, "PBEsol": 0.47, "rev-vdW-DF2": 0.36}, {"member": "4 atoms", "note": "Its heaped form reaches 1.6 Å deeper than the flat one, into the surface or a hollow of it, and so isn't a mound on top. Its own record lists doubts.", "r²SCAN+rVV10": 0.15, "PBEsol": 0.43, "rev-vdW-DF2": 0.33}, {"member": "5 atoms", "note": "Its flat form's atoms differ in height by 0.9 Å, so that form isn't a level layer. Its own record lists doubts.", "r²SCAN+rVV10": 0.87, "PBEsol": 0.78, "rev-vdW-DF2": 0.92}, {"member": "6 atoms", "note": "Its flat form's atoms differ in height by 1.8 Å, so that form isn't a level layer. Its heaped form reaches 1.3 Å deeper than the flat one, into the surface or a hollow of it, and so isn't a mound on top. Its own record lists doubts.", "r²SCAN+rVV10": 0.04, "PBEsol": -0.08, "rev-vdW-DF2": 0.12}], "agreement": {"margin": 0.05, "all methods": {"on_each_member's_sign": {"agree": 4, "disagree": 1}, "on_each_pair's_order": {"agree": 9, "disagree": 0, "too_close_to_tell": 1}}, "PBEsol against r²SCAN+rVV10": {"on_each_member's_sign": {"agree": 4, "disagree": 0, "too_close_to_tell": 1}, "on_each_pair's_order": {"agree": 9, "disagree": 0, "too_close_to_tell": 1}, "mean_difference": -0.004, "mean_absolute_difference_as_percent_of_the_mean_size": 20.6, "mean_absolute_difference_in_changes_between_members_as_percent_of_their_mean_size": 27.7}, "rev-vdW-DF2 against r²SCAN+rVV10": {"on_each_member's_sign": {"agree": 4, "disagree": 0, "too_close_to_tell": 1}, "on_each_pair's_order": {"agree": 9, "disagree": 0, "too_close_to_tell": 1}, "mean_difference": 0.036, "mean_absolute_difference_as_percent_of_the_mean_size": 15.7, "mean_absolute_difference_in_changes_between_members_as_percent_of_their_mean_size": 21.7}}}, {"quantity": "energy per atom over the bulk metal, in eV", "methods_and_checks": ["Slab DFT in our DFT code, on the lowest flat and heaped clusters that a search with learned potentials and DFT found. Each semilocal method relaxed those, and any hybrid's or VASP's values are single points. A positive binding is a gain. One that breaks or much stretches a bond of the slab counts as reacted, and is used only where no other was found, or where most clusters react. A cluster is heaped if an atom sits on top of others, or stands over 1.2 Å above one and clearly further from the slab, so an upright one counts. Any other is called flat, and can be tilted, puckered or even three-dimensional. Either may be a saddle. This method missed our own marks against measurements. In r²SCAN+rVV10, dimers' binding on metals had a median error of 47% (0.09 eV; always guessing the measured median gives 34%), too strong in 6 of 14, with the right sign in 10 of 11 changes over 0.1 eV. Lone atoms' binding, nearly all on metals, had a median error of 26% (0.53 eV; always guessing the measured median gives 15%), too strong in 21 of 26, with the right sign in 48 of 62 changes over 0.1 eV. Whether the flat cluster of six is the lower gave the observed wetting in 50 of 59 pairs, and wrongly said 'wets' in 9 and 'does not wet' in 0, while guessing that metals alone are wetted gets 50. No nitride, silica or passivated face was among these. The search can miss a form's lowest cluster, and the slab, its mesh or a sheet's cell can be too small. A search of twice the effort from another seed, on 25 random pairs whose surface mostly stays intact, ended over 0.1 eV lower for 8 of 129 structures and as much higher for 1 (by at most 1.2 eV, or 11% of that one's binding against free atoms). It found 6 forms that the first hadn't, and missed 3. With a denser mesh (and a metal one layer thicker) or a wider sheet, the binding per atom of 12 clusters of four against free atoms moved by at most 0.09 eV (2%). Heaped less flat moved by at most 0.11 eV (10% of its mean size), but for one case whose new search missed the lowest heap, by 2.0 eV."], "members": [{"member": "2 atoms", "note": "Its own record lists doubts.", "r²SCAN+rVV10": 0.1, "PBEsol": 0.22, "rev-vdW-DF2": 0.09}, {"member": "3 atoms", "note": "Its own record lists doubts.", "r²SCAN+rVV10": 0.15, "PBEsol": 0.26, "rev-vdW-DF2": 0.18}, {"member": "4 atoms", "note": "Its heaped form reaches 1.6 Å deeper than the flat one, into the surface or a hollow of it, and so isn't a mound on top. Its own record lists doubts.", "r²SCAN+rVV10": 0.26, "PBEsol": 0.29, "rev-vdW-DF2": 0.23}, {"member": "5 atoms", "note": "Its flat form's atoms differ in height by 0.9 Å, so that form isn't a level layer. Its own record lists doubts.", "r²SCAN+rVV10": 0.18, "PBEsol": 0.24, "rev-vdW-DF2": 0.15}, {"member": "6 atoms", "note": "Its flat form's atoms differ in height by 1.8 Å, so that form isn't a level layer. Its heaped form reaches 1.3 Å deeper than the flat one, into the surface or a hollow of it, and so isn't a mound on top. Its own record lists doubts.", "r²SCAN+rVV10": 0.27, "PBEsol": 0.35, "rev-vdW-DF2": 0.22}], "agreement": {"margin": 0.04, "all methods": {"on_each_member's_sign": {"agree": 5, "disagree": 0}, "on_each_pair's_order": {"agree": 4, "disagree": 0, "too_close_to_tell": 6}}, "PBEsol against r²SCAN+rVV10": {"on_each_member's_sign": {"agree": 5, "disagree": 0}, "on_each_pair's_order": {"agree": 5, "disagree": 0, "too_close_to_tell": 5}, "mean_difference": 0.08, "mean_absolute_difference_as_percent_of_the_mean_size": 41.7, "mean_absolute_difference_in_changes_between_members_as_percent_of_their_mean_size": 51.1}, "rev-vdW-DF2 against r²SCAN+rVV10": {"on_each_member's_sign": {"agree": 5, "disagree": 0}, "on_each_pair's_order": {"agree": 7, "disagree": 0, "too_close_to_tell": 3}, "mean_difference": -0.018, "mean_absolute_difference_as_percent_of_the_mean_size": 15.6, "mean_absolute_difference_in_changes_between_members_as_percent_of_their_mean_size": 40.0}}}, {"quantity": "heaped less flat, for the whole cluster (positive if flat is lower), in eV", "methods_and_checks": ["Slab DFT in our DFT code, on the lowest flat and heaped clusters that a search with learned potentials and DFT found. Each semilocal method relaxed those, and any hybrid's or VASP's values are single points. A positive binding is a gain. One that breaks or much stretches a bond of the slab counts as reacted, and is used only where no other was found, or where most clusters react. A cluster is heaped if an atom sits on top of others, or stands over 1.2 Å above one and clearly further from the slab, so an upright one counts. Any other is called flat, and can be tilted, puckered or even three-dimensional. Either may be a saddle. This method missed our own marks against measurements. In r²SCAN+rVV10, dimers' binding on metals had a median error of 47% (0.09 eV; always guessing the measured median gives 34%), too strong in 6 of 14, with the right sign in 10 of 11 changes over 0.1 eV. Lone atoms' binding, nearly all on metals, had a median error of 26% (0.53 eV; always guessing the measured median gives 15%), too strong in 21 of 26, with the right sign in 48 of 62 changes over 0.1 eV. Whether the flat cluster of six is the lower gave the observed wetting in 50 of 59 pairs, and wrongly said 'wets' in 9 and 'does not wet' in 0, while guessing that metals alone are wetted gets 50. No nitride, silica or passivated face was among these. The search can miss a form's lowest cluster, and the slab, its mesh or a sheet's cell can be too small. A search of twice the effort from another seed, on 25 random pairs whose surface mostly stays intact, ended over 0.1 eV lower for 8 of 129 structures and as much higher for 1 (by at most 1.2 eV, or 11% of that one's binding against free atoms). It found 6 forms that the first hadn't, and missed 3. With a denser mesh (and a metal one layer thicker) or a wider sheet, the binding per atom of 12 clusters of four against free atoms moved by at most 0.09 eV (2%). Heaped less flat moved by at most 0.11 eV (10% of its mean size), but for one case whose new search missed the lowest heap, by 2.0 eV."], "members": [{"member": "3 atoms", "note": "Its own record lists doubts.", "r²SCAN+rVV10": 1.85, "PBEsol": 1.64, "rev-vdW-DF2": 1.41}, {"member": "4 atoms", "note": "Its heaped form reaches 1.6 Å deeper than the flat one, into the surface or a hollow of it, and so isn't a mound on top. Its own record lists doubts.", "r²SCAN+rVV10": 1.19, "PBEsol": 0.98, "rev-vdW-DF2": 0.79, "HSE06+D3(BJ)": 0.79}, {"member": "6 atoms", "note": "Its flat form's atoms differ in height by 1.8 Å, so that form isn't a level layer. Its heaped form reaches 1.3 Å deeper than the flat one, into the surface or a hollow of it, and so isn't a mound on top. Its own record lists doubts.", "r²SCAN+rVV10": 0.68, "PBEsol": 0.15, "rev-vdW-DF2": 0.34, "HSE06+D3(BJ)": 0.43}], "agreement": {"margin": 0.05, "all methods": {"on_each_member's_sign": {"agree": 3, "disagree": 0}, "on_each_pair's_order": {"agree": 3, "disagree": 0}}, "PBEsol against r²SCAN+rVV10": {"on_each_member's_sign": {"agree": 3, "disagree": 0}, "on_each_pair's_order": {"agree": 3, "disagree": 0}, "mean_difference": -0.317, "mean_absolute_difference_as_percent_of_the_mean_size": 25.5, "mean_absolute_difference_in_changes_between_members_as_percent_of_their_mean_size": 27.4}, "rev-vdW-DF2 against r²SCAN+rVV10": {"on_each_member's_sign": {"agree": 3, "disagree": 0}, "on_each_pair's_order": {"agree": 3, "disagree": 0}, "mean_difference": -0.393, "mean_absolute_difference_as_percent_of_the_mean_size": 31.7, "mean_absolute_difference_in_changes_between_members_as_percent_of_their_mean_size": 8.5}, "HSE06+D3(BJ) against r²SCAN+rVV10": {"on_each_member's_sign": {"agree": 2, "disagree": 0}, "on_each_pair's_order": {"agree": 1, "disagree": 0}, "mean_difference": -0.325, "mean_absolute_difference_as_percent_of_the_mean_size": 34.8, "mean_absolute_difference_in_changes_between_members_as_percent_of_their_mean_size": 29.4}}}]}